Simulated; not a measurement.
{"property": "local vibrational modes of a defect", "host": "4H-SiC", "formula": "SiC", "defect": "S on a site of C", "symbol": "S_C", "charge": "+1", "space_group_of_the_host": "P6_3mc", "series": ["Local modes of an atom on a site of C in 4H-SiC", "Local modes of S_C in 4H-SiC, by charge", "Local modes of S_C(+1) across hosts"], "method": "Every value is calculated by DFT, and not measured, in the plane-wave PAW program VASP 6.6.1, and is in the meta-GGA r²SCAN unless it's under another method's name. The cell has 160 sites, on the lattice of r²SCAN in our DFT code, with one mean-value k-point, a cutoff of 500 eV and the PAW files C_GW_new, S_GW and Si. Its charge has a uniform background, and its forces no correction for that. Each run began with a rough one in PBEsol, from neutral atoms, whose mismatch in charge can set off a BRMIX warning there. The form and spin that it starts from were the lowest at this charge in HSE06, in a search of many sites, shapes and spins in our DFT code, on an earlier build, in which this charge is stable for some Fermi levels. That leaves out states whose carrier spreads into the host's bands. Such a search misses a lower form in about 4% of cases. r²SCAN relaxed that start, and moved the light atom (S#1) by ±0.02 Å along three axes. The other force constants began as the perfect supercell's in r²SCAN, with guessed springs for new bonds. Those that a local mode needs were then calculated, by further moves along it, until at least 95% of it lay along calculated moves. That analysis is by our own code. To compare methods, r²SCAN, the screened hybrid HSE06 and the GGAs PBEsol and RPBE were each set to relax the defect in a cell of 96 sites with one k-point, and to move one light atom there along its stiffest axis. All keep that one lattice. Each method's own would change its values. There is no dispersion term, spin–orbit coupling, temperature or zero-point expansion of the lattice.", "lab_check": "For modes of heavier atoms, r²SCAN passed a check against 45 measured lines in semiconductors, with none in an oxide. It found no mode for one. Its harmonic values of the rest were 2.0% off on average and 9% at worst, and its changes between defects in one host were 8% off, with the right sign in 269 of the 270 that were over 3%. HSE06 was about 2% off, and PBEsol and RPBE 3 to 4% too low. Over both H and heavier atoms, 45 isotope shifts were 4.6% off. Most of the measured lines were read in abstracts, reviews and tables, and no mode in a gap of the host's bands was among them.", "known_error": "Most defects' modes in such crystals differ by under 3% between this cell and a smaller one. But among those for which the smaller was given up, as here, they differed by up to 15%, and no cell larger than this one was tried. Harder PAW files at 950 eV changed 115 defects' modes by 0.5% on average and 7% at most. Moving every atom changed three defects' by at most 0.2%. A mode near a band's edge can count as local in one cell and not in another, and one can be missed if it's weakly localised, above all in a gap, or if it lies mostly on a displaced neighbour. Under 1,000 cm⁻¹ HSE06's values, which come from its forces, are now and then rough. ", "definitions": "A local mode here lies outside the perfect crystal's phonon bands (over 1% above their top, or in a gap and 2.5% clear of them), and has at least 30% of its kinetic energy on the light atoms and their neighbours. The defect's other atoms may have modes of their own, which are given apart, and only where they were calculated and lie over 2% above the bands. The point group is that of the atoms within about 3 Å of the defect, to 0.05 Å. Modes that it makes degenerate are given as one, at their mean, since the cell's shape and its k-points can split them, and can lower the point group too. Wavenumbers are harmonic unless they're called anharmonic, and are for each element's commonest isotope. Whether a mode shows in infrared absorption or Raman scattering isn't calculated. A light atom's force constants and own wavenumbers are with every other atom held, along its three principal axes, and aren't lines of a spectrum. Its quartiles are those of the wavenumbers among which its kinetic energy along that axis is shared once all atoms move. Inside the host's bands these are rough, since they rest mostly on the perfect crystal's force constants, and are no sharp lines. A small v is a vacancy.", "notes": ["A smaller cell, of 96 sites, was tried first and given up. A light atom's bond came out 1.6% off the search's.", "HSE06 has no values, as by our test it relaxed to another structure, or put the unpaired electrons elsewhere.", "PBEsol has no values, as by our test it relaxed to another structure, or put the unpaired electrons elsewhere.", "RPBE has no values, as by our test it relaxed to another structure, or put the unpaired electrons elsewhere."], "structure_in_r²SCAN": {"shape": "One S lies on a 4-fold site of C, with 4 Si at 2.17 to 2.33 Å.", "point_group": "Cs", "atoms_Å": {"S#1": "0.000 0.000 0.000", "Si#2": "1.757 -1.066 0.696", "Si#3": "-1.761 -1.065 0.693", "Si#4": "-0.002 -0.049 -2.178", "Si#5": "-0.002 2.193 0.778"}, "largest_force_left_eV/Å": 0.008}, "electrons_in_r²SCAN": {"net_spin_μB": 1, "moments_in_the_atoms'_spheres_μB": {"Si#5": 0.11}, "least_gap_within_one_spin_at_the_k_point_eV": 0.77, "energies_of_other_net_spins_above_it_unrelaxed_with_96_sites_and_one_k_point_eV": {"3 μB": 3.07}}, "top_of_the_host's_phonon_bands_in_r²SCAN": "956 cm⁻¹, from the force constants of a perfect cell of 160 sites. Those lack the long-range field of the longest longitudinal optical waves, which may lie higher, or in a gap. Without that field a gap among the optical bands can also close, and a mode in it then isn't listed.", "local_modes": "In r²SCAN none was found about S#1, whose motion is shared among the host's own modes, or only weakly localised.", "light_atoms_in_r²SCAN": [{"atom": "S#1", "neighbours_Å": {"Si#2": 2.17, "Si#3": 2.172, "Si#4": 2.178, "Si#5": 2.327}, "principal_axes": [{"axis": "-0.75 0.25 -0.61", "force_constant_eV/Å²": 20.1, "own_wavenumber_cm⁻¹": 413, "quartiles_cm⁻¹": [290, 390, 510]}, {"axis": "-0.66 -0.26 0.71", "force_constant_eV/Å²": 20.0, "own_wavenumber_cm⁻¹": 413, "quartiles_cm⁻¹": [290, 390, 500]}, {"axis": "0.02 0.93 0.36", "force_constant_eV/Å²": 14.7, "own_wavenumber_cm⁻¹": 354, "quartiles_cm⁻¹": [290, 340, 410]}]}], "bonds_by_method_with_96_sites_and_one_k_point_Å": {"mean from S#1 to Si#2, Si#3 and Si#4": {"r²SCAN": 2.179}}, "host_crystal": {"primitive_cell_Å": ["3.0779 0.0000 0.0000", "-1.5390 2.6655 0.0000", "0.0000 0.0000 10.0772"], "supercell_matrices": {"160 sites": [[0, 4, 0], [2, -1, -1], [-5, -2, 0]], "96 sites": [[4, 2, 0], [-2, 2, 0], [1, 2, 1]]}}, "run_times": ["r²SCAN relaxation, force constants and local modes, in VASP, in the small cell (96 atoms): 1,488 s on 16 vCPUs (AMD EPYC).", "r²SCAN relaxation, force constants and local modes, in VASP, in the main cell (160 atoms): 3,413 s on 16 vCPUs (AMD EPYC).", "r²SCAN relaxation and displacements, in VASP, in the small cell (96 atoms): 792 s on 16 vCPUs (AMD EPYC).", "HSE06 relaxation and displacements, in VASP, in the small cell (96 atoms): 2,743 s on 32 vCPUs (AMD EPYC).", "PBEsol relaxation and displacements, in VASP, in the small cell (96 atoms): 360 s on 16 vCPUs (AMD EPYC).", "RPBE relaxation and displacements, in VASP, in the small cell (96 atoms): 477 s on 16 vCPUs (AMD EPYC).", "r²SCAN single point at another spin, in VASP, in the small cell (96 atoms): 138 s on 16 vCPUs (AMD EPYC)."]}